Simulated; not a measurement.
{"formula": "Na(H2SO4)3(HSO4)", "space_group": "P1", "property": "Bader charges", "method": {"name": "r²SCAN+rVV10, with Bader's analysis of the density", "program": "our DFT code", "known_error": "In our tests on over 100 crystals, our DFT code's and VASP's mean charges of an element differed by 0.01 e in the median, and by about 0.3 e at most, in perchlorates, where our DFT code's match a calculation with all the electrons."}, "notes": ["Sites are numbered by element in the order of the structure's list, and are given only where an element's atoms differ by 0.05 e or more.", "A Bader charge is not an oxidation state: in a salt it's usually smaller, and in an alloy it also counts how the atoms share the space.", "Our own script averages the atoms' charges, and gives any maximum of the density on a bond between two like atoms of a non-metal or metalloid to those atoms.", "The remaining notes are on the crystal's structure and ground state.", "The gap in r²SCAN+rVV10 is typically 20 to 30% too narrow, by our tests."], "values": {"mean_charges_e": {"Na": 0.91, "H": 0.68, "S": 4.06, "O": -1.37}, "charges_of_unlike_sites_e": {"O1": -1.42, "O2": -1.38, "O3": -1.4, "O4": -1.31, "O5": -1.41, "O6": -1.4, "O7": -1.32, "O8": -1.32, "O9": -1.32, "O10": -1.31, "O11": -1.39, "O12": -1.41, "O13": -1.32, "O14": -1.4, "O15": -1.36, "O16": -1.41}, "mean_basin_volumes_Å3": {"Na": 7.9, "H": 1.4, "S": 3.6, "O": 16.9}}, "structure": {"cell": {"a": 5.088, "b": 7.345, "c": 8.357, "alpha": 81.47, "beta": 84.16, "gamma": 78.9}, "sites": [["Na", "1a", -0.0113, 0.0014, -0.0006], ["H", "1a", 0.07, 0.4837, 0.8181], ["H", "1a", 0.3256, 0.5546, 0.3388], ["H", "1a", 0.4074, 0.9518, 0.705], ["H", "1a", 0.566, 0.0607, 0.2837], ["H", "1a", 0.642, 0.4438, 0.6444], ["H", "1a", 0.9058, 0.5136, 0.1788], ["H", "1a", 0.9801, 0.9833, 0.4976], ["S", "1a", 0.1817, 0.2216, 0.3306], ["S", "1a", 0.4306, 0.2815, 0.8229], ["S", "1a", 0.5476, 0.7192, 0.1667], ["S", "1a", 0.7884, 0.7816, 0.6662], ["O", "1a", 0.1043, 0.1412, 0.1995], ["O", "1a", 0.0719, 0.1458, 0.4909], ["O", "1a", 0.1186, 0.4279, 0.3112], ["O", "1a", 0.2238, 0.4407, 0.8883], ["O", "1a", 0.2981, 0.1276, 0.8098], ["O", "1a", 0.3332, 0.755, 0.0622], ["O", "1a", 0.455, 0.6427, 0.3414], ["O", "1a", 0.4946, 0.1783, 0.3313], ["O", "1a", 0.4803, 0.8333, 0.6572], ["O", "1a", 0.513, 0.3565, 0.6457], ["O", "1a", 0.651, 0.2483, 0.9223], ["O", "1a", 0.6784, 0.8725, 0.1844], ["O", "1a", 0.7572, 0.5606, 0.1034], ["O", "1a", 0.8469, 0.5776, 0.6828], ["O", "1a", 0.9107, 0.8518, 0.502], ["O", "1a", 0.87, 0.8656, 0.7927]], "relaxed_in": "r²SCAN+rVV10", "starting_structure": "a guess, made by putting other elements into another crystal's structure, and relaxing or resizing it with learned potentials"}, "ground_state": {"method": "r²SCAN+rVV10", "program": "our DFT code", "energy_above_hull_meV_per_atom": 0, "magnetic_order": "none"}, "run_times": {"this_property": ["Our DFT code, r²SCAN+rVV10 single point with Bader charges (28 atoms, 144 k-points): 50 s on 16 vCPUs (Intel Xeon)."]}}